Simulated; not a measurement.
{"material": "amorphous Ge₂₈Se₅₅.₄Te₁₆.₆", "family": "chalcogenide glasses", "design": {"Ge": 28, "As": 0, "Sb": 0, "Si": 0, "Ga": 0, "chalcogens": {"Se": 77, "Te": 23}}, "nominal_atomic_percent": {"Ge": 28, "Se": 55.44, "Te": 16.56}, "method": "One small cell of this glass, which a learned potential quenched from the melt. r²SCAN-D3 in the DFT code relaxed the atoms without spin, in a cell whose volume the potential had set, and HSE06 was run on the result. A gap lies between a cell's highest filled and lowest empty levels at Γ. The gap without tail states leaves about four orbitals per hundred atoms out of each band. The formation energy is from the elements' crystals, with no correction. The quench is many orders of magnitude faster than any real melt's, and the glass has no hydrogen or pores, so a deposited film may be denser or lighter. This composition may crystallise or unmix when it is really melted. In tests r²SCAN-D3 lowered the potential's resting cells by 20 to 75 meV/atom, so the potential's structures are approximate.", "check_against_measurements": "None of these values has been checked against measurements.", "atoms_in_the_cell": {"Ge": 22, "Se": 44, "Te": 13}, "shows_crystalline_order": false, "formation_energy_ev_per_atom": -0.129, "r2scan_gap_ev": 1.086, "r2scan_gap_without_tail_states_ev": 1.457, "hse06_gap_ev": 1.578, "hse06_gap_without_tail_states_ev": 1.984, "relaxation": {"converged": true, "steps": 13, "energy_change_ev": -2.203, "largest_force_left_ev_per_angstrom": 0.043}, "structure_from_the_learned_potential": {"cubic_cell_side_angstrom": 13.795, "positions_angstrom": {"Ge": [[6.571, 10.977, 6.7], [12.468, 0.13, 7.785], [7.748, 6.582, 13.155], [1.777, 7.244, 4.2], [12.654, 7.489, 9.868], [3.629, 0.925, 11.408], [1.429, 9.073, 12.073], [11.105, 11.704, 1.185], [10.601, 7.943, 12.323], [4.75, 5.592, 5.727], [9.635, 11.504, 7.054], [11.977, 12.817, 4.4], [13.366, 7.32, 6.867], [2.68, 2.748, 0.565], [1.278, 0.485, 9.362], [7.615, 3.454, 6.432], [1.726, 7.931, 1.148], [1.243, 0.718, 3.102], [8.381, 13.561, 10.824], [5.507, 5.195, 1.837], [5.5, 0.22, 7.652], [9.693, 8.982, 1.619]], "Se": [[0.141, 6.829, 2.519], [1.471, 13.729, 11.651], [5.778, 7.184, 0.511], [2.94, 10.033, 10.509], [11.874, 9.694, 2.197], [9.775, 6.703, 0.773], [8.294, 8.005, 11.375], [13.4, 2.363, 2.503], [6.362, 5.839, 3.994], [11.526, 5.945, 11.211], [3.455, 8.143, 2.779], [8.392, 9.02, 3.585], [11.512, 10.875, 5.734], [0.306, 3.02, 0.356], [11.873, 1.021, 5.663], [11.486, 8.29, 7.954], [5.335, 3.659, 7.022], [0.31, 12.335, 3.42], [2.236, 1.445, 5.171], [3.456, 1.436, 8.986], [8.803, 2.446, 8.263], [2.42, 5.243, 5.334], [0.727, 6.502, 8.8], [13.3, 2.019, 8.98], [8.288, 9.624, 7.637], [6.823, 11.82, 11.299], [4.97, 11.701, 8.263], [3.232, 4.528, 2.054], [0.626, 12.534, 7.9], [7.616, 4.396, 12.311], [13.108, 9.52, 11.039], [5.267, 9.952, 4.973], [8.814, 5.518, 6.23], [3.742, 3.144, 12.281], [12.58, 5.66, 5.353], [7.953, 12.785, 5.938], [0.932, 8.874, 5.708], [8.114, 2.128, 4.484], [12.842, 12.545, 13.589], [1.955, 6.871, 12.819], [10.31, 13.283, 2.754], [2.965, 0.547, 1.41], [1.288, 10.146, 0.395], [9.207, 10.74, 0.081]], "Te": [[4.202, 13.663, 4.994], [6.902, 1.741, 9.81], [11.787, 0.731, 12.366], [5.319, 13.229, 12.83], [10.533, 12.663, 9.243], [4.651, 6.398, 9.697], [4.875, 7.703, 7.289], [5.084, 8.743, 11.073], [7.032, 3.329, 0.822], [5.888, 1.674, 3.364], [6.599, 10.69, 2.92], [11.032, 4.504, 7.044], [9.2, 0.662, 13.16]]}}, "structure_relaxed_by_dft": {"cubic_cell_side_angstrom": 13.795, "positions_angstrom": {"Ge": [[6.712, 11.111, 6.679], [12.697, 0.082, 7.583], [7.966, 6.422, 13.127], [1.719, 7.291, 4.204], [12.863, 7.351, 9.896], [3.433, 1.059, 11.635], [1.577, 9.079, 12.011], [10.939, 11.555, 1.114], [10.863, 8.019, 12.497], [4.634, 5.617, 5.753], [9.738, 11.669, 7.043], [11.946, 12.84, 4.248], [13.252, 7.224, 6.841], [2.416, 3.078, 0.616], [1.378, 0.364, 9.305], [7.475, 3.488, 6.394], [1.782, 8.049, 1.157], [1.014, 0.956, 3.159], [8.132, 12.838, 10.645], [5.674, 5.137, 1.856], [5.546, 0.332, 7.679], [9.734, 8.797, 1.771]], "Se": [[0.205, 6.788, 2.434], [1.385, 13.629, 11.629], [6.002, 7.06, 0.482], [3.034, 9.858, 10.34], [11.946, 9.62, 2.053], [9.962, 6.599, 0.788], [8.526, 7.764, 11.347], [13.312, 2.768, 2.729], [6.18, 6.047, 4.015], [11.908, 5.986, 11.507], [3.396, 8.334, 2.892], [8.47, 8.772, 3.732], [11.57, 10.966, 5.65], [0.061, 3.315, 0.507], [11.962, 1.04, 5.508], [11.492, 8.172, 8.096], [5.178, 3.621, 6.976], [0.277, 12.466, 3.245], [2.074, 1.534, 5.211], [3.584, 1.372, 9.208], [8.759, 2.159, 7.976], [2.313, 5.277, 5.368], [0.722, 6.258, 8.611], [13.531, 1.976, 8.781], [8.442, 9.736, 7.572], [6.048, 12.033, 11.694], [5.22, 11.786, 8.349], [3.313, 4.751, 2.007], [0.877, 12.482, 7.739], [7.814, 4.128, 12.616], [13.346, 9.485, 10.829], [5.358, 10.252, 4.909], [8.644, 5.57, 6.539], [3.209, 3.357, 12.217], [12.352, 5.587, 5.338], [8.034, 12.928, 5.914], [0.748, 8.853, 5.683], [7.739, 2.209, 4.343], [12.368, 12.111, 13.125], [2.133, 6.933, 12.889], [10.295, 13.28, 2.609], [2.672, 0.828, 1.42], [1.479, 10.233, 0.307], [8.9, 10.517, 0.339]], "Te": [[3.859, 13.538, 4.899], [7.067, 1.464, 9.785], [11.571, 0.678, 12.611], [5.349, 0.169, 13.147], [10.775, 12.917, 9.075], [5.05, 6.39, 9.72], [5.225, 7.653, 7.247], [5.272, 8.822, 10.952], [7.567, 3.418, 1.27], [5.506, 1.38, 3.339], [6.885, 10.632, 2.912], [10.887, 4.461, 7.091], [8.892, 0.297, 12.923]]}}, "run_times": ["a learned potential's quench at 0.5 K/ps in LAMMPS, 4 melts to a run, 4 runs (399 to 401 atoms): 6,117 to 7,399 s each on 4 vCPUs (AMD EPYC).", "a learned potential's quench of 6 small cells in LAMMPS (79 atoms): 353 s on 4 vCPUs (AMD EPYC).", "r²SCAN-D3 relaxation, 6 runs (78 to 79 atoms): 143 to 469 s each on 16 vCPUs (Intel Xeon).", "r²SCAN-D3 single point, 6 runs (78 to 79 atoms): 12 to 25 s each on 16 vCPUs (Intel Xeon).", "HSE06 single point, 6 runs (78 to 79 atoms): 40 to 121 s each on 16 vCPUs (Intel Xeon)."]}